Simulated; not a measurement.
{"material": "F-43m SiGe(110) on F-43m SiC(110)", "family": "junctions of semiconductors and insulators", "design": {"substrate": "SiC", "film": "SiGe", "fit": 1}, "method": "One abrupt interface between two stoichiometric slabs in vacuum, at 0 K, with the film strained to the substrate. Each crystal was relaxed beforehand in r²SCAN+rVV10 in VASP. The learned potential PET-MAD ranked its faces and endings, and with D3 chose the arrangement, and but for a ferromagnet set the film's thinning and inner displacements and each slab's far face, which DFT holds as they are. r²SCAN+rVV10 in our DFT code (PAW, 480 eV, dipole correction) relaxed up to 6 Å on each side of the interface, and the same atoms of each slab alone, for up to three pairs of endings. The values are those of the pair with the highest work of separation less what its two cuts cost in the potential. Band edges are those of the unstrained bulk crystals in HSE06, plus any spin–orbit shift from r²SCAN in VASP, lined up by the atoms' potentials in each slab's middle, and followed to the interface along any field there.", "check_against_measurements": {"summary": "The valence offsets were compared with published measurements on 103 pairs, whatever face was measured, and the conduction offsets on 40, many of them derived from measured gaps. They were 0.91 and 0.93 eV off (root mean square). Half of the valence offsets were within 0.38 eV, but 19 missed by over 1 eV, and the worst by 3.9 eV. Sorted afterwards, those with a face that is said to be made neutral by a partly filled plane, or with a warning of a field, did no better than predicting no change, and those with a gap of over 6 eV were about 1.2 eV off. The work and the dipole are unchecked. About a fifth of the library was added after this comparison: most of its magnets, ordered alloys and semimetals, every crystal of over 24 atoms, and those with Pr, Nd or a noble gas.", "properties": {"valence offset": {"bar": "missed, with a mean error in a change of 0.92 eV, against a bar of 0.35 and 1.76 for predicting no change", "least_change_taken_as_resolved": "0.95 eV"}, "conduction offset": {"bar": "missed, with a mean error in a change of 0.70 eV, against a bar of 0.35 and 1.42 for predicting no change", "least_change_taken_as_resolved": "0.95 eV"}}}, "known_limit": "Our DFT code often warns that a k-mesh, which is shifted off Γ, lacks the crystal's symmetry. For 107 bulk crystals with that warning, the HSE06 gaps were within 0.1 eV of VASP's. Its effect on the slabs is untested. A slab of diamond, Si, Ge or a Si–Ge alloy has its far face, away from the interface, capped with hydrogen, which the counts of atoms include.", "warnings": ["Nothing tests whether the two crystals would react, or whether this interface could be grown. Other faces, endings or oxygen contents can give very different values."], "caution": "Some of these results are doubtful; see the notes after them.", "substrate": {"formula": "SiC", "space_group": "F-43m", "lattice_lengths_A": [4.35, 4.35, 4.35], "face": "(110)", "cells_in_the_ending": 1, "outer_planes_before_relaxing": "SiC, SiC at 1.5 Å", "hse06_gap_eV": 2.22, "spin_orbit_coupling_included": false, "bare_ionisation_energy_eV": 6.72, "bare_electron_affinity_eV": 4.49}, "film": {"formula": "SiGe", "space_group": "F-43m", "lattice_lengths_A": [5.53, 5.53, 5.53], "face": "(110)", "cells_in_the_ending": 1, "outer_planes_before_relaxing": "SiGe, SiGe at 2.0 Å", "hse06_gap_eV": 1.01, "spin_orbit_coupling_included": true, "bare_ionisation_energy_eV": 5.13, "bare_electron_affinity_eV": 4.13}, "fit": "2 cells of SiGe(110) on 3 of SiC(110), with [001] along [1-1-2], in 40.1 Å² and 124 atoms; the film is strained by −3.7% and −3.7% in the plane and +2.7% along its normal", "values": {"valence_offset_eV": 1.77, "conduction_offset_eV": 0.55, "work_of_separation_J_per_m2": 3.01, "shortest_distance_across_A": 1.88, "interface_dipole_eV": 0.19, "alignment": "staggered (type II), with the lower conduction edge in SiC and the higher valence edge in SiGe"}, "standard_errors": {}, "definitions": {"valence_offset_eV": "The film's valence edge less the substrate's.", "conduction_offset_eV": "The film's conduction edge less the substrate's.", "work_of_separation_J_per_m2": "The energy to part the interface into two relaxed slabs, with the film still strained.", "shortest_distance_across_A": "The shortest distance between an atom of the substrate and one of the film.", "interface_dipole_eV": "How far joining raises the film's levels against the substrate's, from where a common vacuum level puts them."}, "search": ["the learned potential PET-MAD, with D3's dispersion, relaxed 32 placings, and has a work of separation of 2.87 J/m² for this one", "SiC ends, before relaxing and in one cell of its face, in SiC, SiC at 1.5 Å", "SiGe ends, before relaxing and in one cell of its face, in SiGe, SiGe at 2.0 Å"], "other_endings": [], "bonding": "shortest distance across 1.88 Å (Si–C, the film's atom first); contacts within 1.17 times their covalent radii and 0.7 Å of both atoms' shortest: Si–C 5.0 per nm² at 1.88–1.99 Å, Ge–C 2.5 per nm² at 2.04 Å, Ge–Si 5.0 per nm² at 2.30–2.56 Å, Si–Si 2.5 per nm² at 2.45 Å", "structure": {"cell_A": [[3.076, 4.35, 0.0], [-6.152, 4.35, 0.0], [0.0, 0.0, 56.0]], "symbols": "Si C Si C Si C Si C Si C Si C Si C Si C Si C Si C Si C Si C Si C Si C Si C Si C Si C Si C Si C Si C Si C Si C Si C Si C Si C Si C Si C Si C Si C Si C Si C Si C Si C Si C Si C Si C Ge Si Ge Si Ge Si Ge Si Ge Si Ge Si Ge Si Ge Si Ge Si Ge Si Ge Si Ge Si H H Ge Si Ge Si Ge Si Ge Si Ge Si Ge Si Ge Si Ge Si Ge Si Ge Si Ge Si Ge Si H H", "substrate_atoms": 72, "positions_from_the_learned_potential_A": [[-1.54, 6.3, 7.32], [-3.08, 5.48, 7.08], [-3.08, 4.35, 8.55], [-4.62, 3.29, 8.59], [-1.54, 6.52, 10.16], [-3.08, 5.43, 10.13], [-3.08, 4.35, 11.67], [-4.62, 3.27, 11.68], [-1.54, 6.53, 13.21], [-3.08, 5.44, 13.21], [-3.08, 4.35, 14.75], [-1.54, 7.61, 14.75], [-1.54, 6.53, 16.29], [-3.08, 5.44, 16.29], [-3.08, 4.35, 17.83], [-1.54, 7.61, 17.83], [-1.53, 6.53, 19.37], [-3.07, 5.44, 19.36], [-3.06, 4.36, 20.89], [-4.6, 3.27, 20.91], [-1.52, 6.56, 22.47], [-3.03, 5.46, 22.42], [-3.07, 4.4, 23.97], [-4.63, 3.44, 23.96], [-4.62, 6.3, 7.32], [-0.0, 1.13, 7.08], [-0.0, 0.0, 8.55], [1.54, 3.29, 8.59], [-4.62, 6.52, 10.16], [-0.0, 1.08, 10.13], [-0.0, 0.0, 11.67], [1.54, 3.27, 11.68], [-4.61, 6.53, 13.21], [0.0, 1.09, 13.21], [-6.15, 4.35, 14.75], [1.54, 3.26, 14.75], [1.54, 2.18, 16.29], [0.0, 1.09, 16.29], [-6.15, 4.35, 17.83], [1.54, 3.26, 17.83], [-4.61, 6.53, 19.35], [0.0, 1.09, 19.35], [-6.15, 4.35, 20.87], [1.54, 3.27, 20.89], [-4.6, 6.52, 22.4], [-0.01, 1.13, 22.37], [-0.09, 0.1, 23.92], [1.59, 3.21, 23.94], [-1.54, 1.95, 7.32], [-0.0, 5.48, 7.08], [-0.0, 4.35, 8.55], [-1.54, 3.29, 8.59], [-1.54, 2.17, 10.16], [-0.0, 5.43, 10.13], [-0.0, 4.35, 11.67], [-1.54, 3.27, 11.68], [-1.54, 2.18, 13.21], [0.0, 5.44, 13.21], [0.0, 4.35, 14.75], [-1.54, 3.26, 14.75], [-1.54, 2.18, 16.29], [0.0, 5.44, 16.29], [0.0, 4.35, 17.83], [-1.54, 3.26, 17.83], [-1.54, 2.17, 19.36], [-0.0, 5.43, 19.37], [-0.01, 4.34, 20.9], [-1.55, 3.26, 20.9], [-1.57, 2.15, 22.42], [-0.02, 5.4, 22.48], [-0.02, 4.19, 23.96], [-1.57, 3.16, 24.03], [-3.67, 4.12, 47.72], [-4.41, 6.33, 47.73], [-0.6, 5.2, 45.72], [-1.33, 7.42, 45.72], [-3.67, 4.11, 43.72], [-1.34, 4.16, 43.72], [-0.6, 5.2, 41.72], [-1.34, 7.42, 41.72], [-3.67, 4.12, 39.71], [-1.34, 4.16, 39.71], [-0.6, 5.2, 37.7], [-1.34, 7.42, 37.7], [-3.67, 4.12, 35.7], [-1.34, 4.16, 35.7], [-0.6, 5.2, 33.69], [-1.34, 7.42, 33.69], [-3.67, 4.12, 31.68], [-1.34, 4.16, 31.68], [-0.61, 5.22, 29.73], [-1.3, 7.44, 29.67], [-3.71, 4.06, 27.61], [-1.31, 4.2, 27.73], [-0.2, 5.31, 25.97], [-1.59, 7.14, 25.71], [-4.22, 3.34, 48.92], [-3.87, 7.1, 48.88], [-0.59, 1.95, 47.72], [-1.34, 4.16, 47.73], [-3.67, 7.37, 45.72], [1.74, 5.25, 45.72], [-0.6, 1.94, 43.72], [-4.41, 6.33, 43.72], [-3.67, 7.38, 41.72], [1.74, 5.24, 41.72], [-0.6, 1.94, 39.71], [-4.41, 6.33, 39.71], [-3.67, 7.38, 37.7], [1.74, 5.24, 37.7], [-0.6, 1.94, 35.7], [-4.41, 6.33, 35.7], [-3.67, 7.38, 33.69], [1.74, 5.24, 33.69], [-0.6, 1.94, 31.68], [-4.41, 6.33, 31.68], [-3.64, 7.38, 29.66], [1.73, 5.25, 29.64], [-0.56, 2.01, 27.67], [-4.43, 6.28, 27.69], [-3.81, 6.36, 25.42], [-1.14, 1.76, 25.34], [-1.15, 1.17, 48.92], [-0.79, 4.93, 48.88]], "relaxed_positions_A": [[-1.54, 6.3, 7.32], [-3.08, 5.48, 7.08], [-3.08, 4.35, 8.55], [-4.62, 3.29, 8.59], [-1.54, 6.52, 10.16], [-3.08, 5.43, 10.13], [-3.08, 4.35, 11.67], [-4.62, 3.27, 11.68], [-1.54, 6.53, 13.21], [-3.08, 5.44, 13.21], [-3.08, 4.35, 14.75], [-1.54, 7.61, 14.75], [-1.54, 6.53, 16.29], [-3.08, 5.44, 16.29], [-3.08, 4.35, 17.83], [-1.54, 7.61, 17.83], [-1.53, 6.53, 19.37], [-3.07, 5.44, 19.37], [-3.06, 4.36, 20.9], [-4.6, 3.27, 20.92], [-1.53, 6.56, 22.49], [-3.03, 5.45, 22.44], [-3.08, 4.41, 24.0], [-4.63, 3.43, 23.97], [-4.62, 6.3, 7.32], [-0.0, 1.13, 7.08], [-0.0, 0.0, 8.55], [1.54, 3.29, 8.59], [-4.62, 6.52, 10.16], [-0.0, 1.08, 10.13], [-0.0, 0.0, 11.67], [1.54, 3.27, 11.68], [-4.61, 6.53, 13.21], [0.0, 1.09, 13.21], [-6.15, 4.35, 14.75], [1.54, 3.26, 14.75], [1.54, 2.18, 16.29], [0.0, 1.09, 16.29], [-6.15, 4.35, 17.83], [1.54, 3.26, 17.83], [-4.61, 6.53, 19.36], [0.0, 1.09, 19.35], [-6.15, 4.35, 20.89], [1.54, 3.27, 20.89], [-4.59, 6.51, 22.41], [-0.01, 1.13, 22.38], [-0.08, 0.1, 23.93], [1.59, 3.21, 23.95], [-1.54, 1.95, 7.32], [-0.0, 5.48, 7.08], [-0.0, 4.35, 8.55], [-1.54, 3.29, 8.59], [-1.54, 2.17, 10.16], [-0.0, 5.43, 10.13], [-0.0, 4.35, 11.67], [-1.54, 3.27, 11.68], [-1.54, 2.18, 13.21], [0.0, 5.44, 13.21], [0.0, 4.35, 14.75], [-1.54, 3.26, 14.75], [-1.54, 2.18, 16.29], [0.0, 5.44, 16.29], [0.0, 4.35, 17.83], [-1.54, 3.26, 17.83], [-1.54, 2.17, 19.37], [-0.0, 5.43, 19.37], [-0.01, 4.34, 20.91], [-1.55, 3.25, 20.91], [-1.58, 2.15, 22.44], [-0.02, 5.4, 22.49], [-0.02, 4.19, 23.99], [-1.57, 3.15, 24.05], [-3.64, 4.13, 47.71], [-4.39, 6.34, 47.72], [-0.57, 5.2, 45.72], [-1.31, 7.43, 45.72], [-3.65, 4.12, 43.71], [-1.31, 4.16, 43.72], [-0.57, 5.21, 41.71], [-1.31, 7.43, 41.71], [-3.65, 4.12, 39.71], [-1.31, 4.16, 39.71], [-0.57, 5.21, 37.7], [-1.31, 7.43, 37.7], [-3.65, 4.12, 35.69], [-1.31, 4.16, 35.69], [-0.57, 5.21, 33.68], [-1.31, 7.43, 33.68], [-3.65, 4.12, 31.68], [-1.31, 4.16, 31.68], [-0.6, 5.23, 29.73], [-1.27, 7.45, 29.67], [-3.7, 4.07, 27.59], [-1.3, 4.2, 27.75], [-0.18, 5.31, 25.99], [-1.59, 7.12, 25.73], [-4.2, 3.35, 48.91], [-3.84, 7.11, 48.88], [-0.57, 1.95, 47.71], [-1.31, 4.16, 47.72], [-3.65, 7.38, 45.72], [1.77, 5.25, 45.72], [-0.57, 1.94, 43.71], [-4.39, 6.34, 43.72], [-3.65, 7.38, 41.71], [1.77, 5.25, 41.71], [-0.57, 1.95, 39.71], [-4.39, 6.34, 39.71], [-3.65, 7.38, 37.7], [1.77, 5.25, 37.7], [-0.57, 1.95, 35.69], [-4.39, 6.34, 35.69], [-3.65, 7.38, 33.68], [1.77, 5.25, 33.68], [-0.57, 1.95, 31.68], [-4.39, 6.34, 31.68], [-3.6, 7.4, 29.67], [1.73, 5.24, 29.65], [-0.56, 2.01, 27.7], [-4.42, 6.29, 27.73], [-3.82, 6.38, 25.45], [-1.12, 1.76, 25.4], [-1.12, 1.17, 48.91], [-0.77, 4.94, 48.88]], "largest_force_eV_per_A": 0.035}, "notes_on_the_results": {"warnings": ["Alone, the slab of SiC has states deep in its gap, as a face that isn't fully reconstructed does. Its bare levels, the dipole and the work may therefore be far from a real surface's.", "Alone, the slab of SiGe has states deep in its gap, as a face that isn't fully reconstructed does. Its bare levels, the dipole and the work may therefore be far from a real surface's."]}, "run_times": ["structure search with the learned potential PET-MAD and D3 (124 atoms): 250 s on 16 vCPUs (AMD EPYC).", "r²SCAN+rVV10 potentials and edges of a bulk crystal in our DFT code, 2 runs (2 atoms): 3 to 6 s each on 16 vCPUs (AMD EPYC, Intel Xeon).", "HSE06 band edges of a bulk crystal in our DFT code, 2 runs (2 atoms): 4 to 8 s each on 16 vCPUs (AMD EPYC, Intel Xeon).", "r²SCAN+rVV10 relaxation of a slab in our DFT code, 3 runs (52 to 124 atoms): 33 to 148 s each on 16 vCPUs (AMD EPYC, Intel Xeon).", "r²SCAN+rVV10 single point of a slab in our DFT code, 3 runs (52 to 124 atoms): 24 to 73 s each on 16 vCPUs (AMD EPYC)."]}